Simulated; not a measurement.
{"subject": "Diffusion of the Co vacancy along the Σ9 (221)[1-10] symmetric tilt boundary of CoSi2 (fluorite)", "series": ["Vacancies, alone or with a guest, diffusing along the Σ9 (221)[1-10] symmetric tilt boundary of CoSi2 (fluorite), in which the moving element changes", "Diffusion of the Co vacancy along grain boundaries of CoSi2 (fluorite), in which the boundary changes"], "method": "Plane-wave PAW r²SCAN, at a cutoff of 510 eV, with no spin–orbit coupling, zero-point energy, tunnelling or entropy. The periodic cell has 252 sites and one defect, 11.3 Å from its images. Its size is fixed, as are the atoms at its second boundary, 12.5 Å away. The perfect crystal's cell has 96 sites, and meshes that are about as dense. A learned potential proposed the defect's forms and the hops between them, some of several atoms at once, within about 4.5 Å of the boundary. An optimiser of ours then relaxed on r²SCAN's forces the forms that might be lowest, and the forms and saddles of the lowest routes, aiming at 0.03 eV/Å, on 4 k-points and with a Gaussian smearing of 0.25 eV. Those runs had no spin. Each relaxed hop was traced from end to end, in steps that move no atom by more than about 1 Å, so a short one may have no points but its ends and its top. No frequencies were calculated. Each energy is a single point on 20 k-points, with a search for lower electronic states, extrapolated from a smearing of 0.15 eV. There the program solves a few k-points and interpolates to the rest, and the search's trials take a coarser mesh. The other methods are such single points on r²SCAN's deciding structures, on 20 k-points, scaled to their own volume of CoSi2: PBEsol (390 eV, lengths × 0.9993) and RPBE (390 eV, lengths × 1.0144). Lengths, charges and moments are r²SCAN's. A route is a chain of hops that carries the defect on without end, at least partly along the named direction, and its migration barrier is its highest point over that defect's lowest form. Either element could hop into the vacancy, making antisites near it (up to three in the search's starts), so the defect is any such group that lacks one Co atom, and it travels whole. Routes that need a second vacancy are left out. The clean boundary has the crystal's composition, and a strongly bound defect may mean that a real one doesn't. Each migration barrier counts from the lowest state in its own cell, so where the boundary binds the mover it can have a higher one than the crystal and still carry more.", "known_errors": "In random cases without a gap, a second search, twice as hard and on another potential, changed the easiest direction's value by 0.03 eV on average (2% of the mean value), and by over 0.1 eV in 4 of 32, and the other direction's by 0.02 eV on average (1% of the mean value), and by over 0.1 eV in 3 of 32. In tests, mostly of metals' grain boundaries, a new search in a cell of about twice the area changed the easiest direction's value by 0.15 eV on average (8% of the mean value), and by over 0.1 eV in 7 of 12, and the other direction's by 0.13 eV on average (6% of the mean value), and by over 0.1 eV in 3 of 11. One ordered boundary or interface at 0 K isn't a real one, which is more disordered and has many routes. ", "lab_check": "Too few measurements could be compared to pass or fail our migration barriers in conducting compounds. The mean error of r²SCAN was 1.56 eV for 3 loosely measured activation energies of guests in films of TiN (205% of their size, with all of ours too high). Such measurements disagree widely, and a film may have open gaps between its grains.", "clean_boundary": {"method": "r²SCAN", "crystal": "fluorite", "sigma": 9, "disorientation_deg": 38.94, "energy_J_m2": 0.974, "excess_volume_A": 0.09, "work_of_separation_J_m2": 2.75, "roomiest_hole_radius_A": 2.41, "roomiest_hole_radius_in_the_bulk_A": 2.3, "repeat_in_coincidence_cells": 1, "found_by": "A search of 718 trials on interatomic potentials, ranked by the learned PET-MAD, varied the grains' slide, the boundary's number of atoms and its repeat, at the crystal's composition. r²SCAN relaxed the lowest candidates, and this is the lowest of those that ended soundly, or the simplest that ties with it. Another form lies within 3% of its energy."}, "in_the_perfect_crystal": [{"defect": "the Co vacancy", "searched": {"PET-OMAT": {"starts": 76, "forms": 35, "paths": 218}, "r²SCAN": {"forms": 7, "paths": 2, "further_tops_looked_at": 4}}, "forms": [{"form": "A", "emptiest_Co_site_before_it_was_emptied": {"neighbours_A": {"Si": [2.3, 2.3, 2.3, 2.3, 2.3, 2.3, 2.3, 2.3]}, "next_atom_beyond_those_A": 3.76, "Voronoi_volume_A3": 10.6}, "nearest_atom_to_that_site_now_A": 2.27, "over_the_lowest_form_eV": {"r²SCAN": 0.0}}, {"form": "B", "emptiest_Co_site_before_it_was_emptied": {"neighbours_A": {"Si": [2.3, 2.3, 2.3, 2.3, 2.3, 2.3, 2.3, 2.3]}, "next_atom_beyond_those_A": 3.76, "Voronoi_volume_A3": 10.6}, "nearest_atom_to_that_site_now_A": 2.27, "host_atoms_well_off_their_sites": 1, "over_the_lowest_form_eV": {"r²SCAN": 1.42}}, {"form": "C", "antisites": ["Si on Co, 4.4 Å from the empty site"], "element_of_the_empty_site": "Si", "emptiest_Si_site_before_it_was_emptied": {"neighbours_A": {"Co": [2.3, 2.3, 2.3, 2.3], "Si": [2.66, 2.66, 2.66, 2.66, 2.66, 2.66]}, "next_atom_beyond_those_A": 3.76, "Voronoi_volume_A3": 13.5}, "nearest_atom_to_that_site_now_A": 2.15, "over_the_lowest_form_eV": {"r²SCAN": 2.16}}, {"form": "D", "antisites": ["Co on Si, 2.3 Å from the empty site", "Si on Co, 3.8 Å from the empty site"], "element_of_the_empty_site": "Co", "emptiest_Co_site_before_it_was_emptied": {"neighbours_A": {"Si": [2.3, 2.3, 2.3, 2.3, 2.3, 2.3, 2.3, 2.3]}, "next_atom_beyond_those_A": 3.76, "Voronoi_volume_A3": 10.6}, "nearest_atom_to_that_site_now_A": 1.95, "over_the_lowest_form_eV": {"r²SCAN": 2.42}}, {"form": "E", "antisites": ["Si on Co, 3.8 Å from the empty site"], "atoms_between_sites": ["Co"], "element_of_the_empty_site": "Co", "emptiest_Co_site_before_it_was_emptied": {"neighbours_A": {"Si": [2.3, 2.3, 2.3, 2.3, 2.3, 2.3, 2.3, 2.3]}, "next_atom_beyond_those_A": 3.76, "Voronoi_volume_A3": 10.6}, "nearest_atom_to_that_site_now_A": 2.16, "host_atoms_well_off_their_sites": 1, "over_the_lowest_form_eV": {"r²SCAN": 2.59}}, {"form": "F", "antisites": ["Si on Co, 2.3 Å from the empty site", "Si on Co, 2.3 Å from the empty site"], "atoms_between_sites": ["Co"], "element_of_the_empty_site": "Si", "emptiest_Si_site_before_it_was_emptied": {"neighbours_A": {"Co": [2.3, 2.3, 2.3, 2.3], "Si": [2.66, 2.66, 2.66, 2.66, 2.66, 2.66]}, "next_atom_beyond_those_A": 3.76, "Voronoi_volume_A3": 13.5}, "nearest_atom_to_that_site_now_A": 1.96, "host_atoms_well_off_their_sites": 1, "over_the_lowest_form_eV": {"r²SCAN": 2.94}}, {"form": "G", "emptiest_Co_site_before_it_was_emptied": {"neighbours_A": {"Si": [2.3, 2.3, 2.3, 2.3, 2.3, 2.3, 2.3, 2.3]}, "next_atom_beyond_those_A": 3.76, "Voronoi_volume_A3": 10.6}, "nearest_atom_to_that_site_now_A": 2.26, "host_atoms_well_off_their_sites": 2, "over_the_lowest_form_eV": {"r²SCAN": 3.37}}], "main_hops": [{"hop": 1, "between_forms": ["A", "B"], "atoms_that_move_A": [["Co", 2.55]], "Co_at_the_top": {"neighbours_A": {"Si": [2.13, 2.14, 2.16, 2.17]}, "next_atom_beyond_those_A": 2.74, "Voronoi_volume_A3": 13.2, "Bader_charge_e": -0.87}, "top_over_its_two_ends_eV": {"r²SCAN": [2.63, 1.2]}, "top_over_the_lowest_form_eV": {"r²SCAN": 2.63}}], "lowest_route_in_any_direction": {"hops_in_a_repeat": 2, "repeat_A": 3.76, "highest_hop": 1, "migration_barrier_eV": {"r²SCAN": 2.63, "PBEsol": 2.56, "RPBE": 2.32}}}], "at_the_boundary": [{"defect": "the Co vacancy", "searched": {"PET-OMAT": {"starts": 787, "forms": 281, "paths": 572}, "r²SCAN": {"forms": 8, "paths": 7, "further_tops_looked_at": 13}}, "forms": [{"form": "A", "emptiest_Co_site_before_it_was_emptied": {"height_A": 0.6, "neighbours_A": {"Si": [2.17, 2.23, 2.24, 2.24, 2.27, 2.31, 2.31], "Co": [2.78]}, "next_atom_beyond_those_A": 3.64, "Voronoi_volume_A3": 10.7}, "nearest_atom_to_that_site_now_A": 1.49, "over_the_lowest_form_eV": {"r²SCAN": 0.0}}, {"form": "B", "emptiest_Co_site_before_it_was_emptied": {"height_A": 0.6, "neighbours_A": {"Si": [2.17, 2.23, 2.24, 2.24, 2.27, 2.31, 2.31], "Co": [2.78]}, "next_atom_beyond_those_A": 3.64, "Voronoi_volume_A3": 10.7}, "nearest_atom_to_that_site_now_A": 1.67, "over_the_lowest_form_eV": {"r²SCAN": 0.02}}, {"form": "C", "emptiest_Co_site_before_it_was_emptied": {"height_A": 1.35, "neighbours_A": {"Si": [2.22, 2.22, 2.23, 2.31, 2.31, 2.33, 2.34, 2.48]}, "next_atom_beyond_those_A": 3.55, "Voronoi_volume_A3": 10.7}, "nearest_atom_to_that_site_now_A": 2.03, "over_the_lowest_form_eV": {"r²SCAN": 0.3}}, {"form": "D", "emptiest_Co_site_before_it_was_emptied": {"height_A": 3.11, "neighbours_A": {"Si": [2.18, 2.28, 2.28, 2.31, 2.31, 2.33, 2.33, 2.35]}, "next_atom_beyond_those_A": 3.64, "Voronoi_volume_A3": 10.5}, "nearest_atom_to_that_site_now_A": 1.77, "over_the_lowest_form_eV": {"r²SCAN": 0.45}}, {"form": "E", "emptiest_Co_site_before_it_was_emptied": {"height_A": 0.6, "neighbours_A": {"Si": [2.17, 2.23, 2.24, 2.24, 2.27, 2.31, 2.31], "Co": [2.78]}, "next_atom_beyond_those_A": 3.64, "Voronoi_volume_A3": 10.7}, "nearest_atom_to_that_site_now_A": 1.61, "host_atoms_well_off_their_sites": 1, "over_the_lowest_form_eV": {"r²SCAN": 0.77}}, {"form": "F", "emptiest_Co_site_before_it_was_emptied": {"height_A": 1.35, "neighbours_A": {"Si": [2.22, 2.22, 2.23, 2.31, 2.31, 2.33, 2.34, 2.48]}, "next_atom_beyond_those_A": 3.55, "Voronoi_volume_A3": 10.7}, "nearest_atom_to_that_site_now_A": 2.14, "host_atoms_well_off_their_sites": 1, "over_the_lowest_form_eV": {"r²SCAN": 1.27}}, {"form": "G", "emptiest_Co_site_before_it_was_emptied": {"height_A": 1.35, "neighbours_A": {"Si": [2.22, 2.22, 2.23, 2.31, 2.31, 2.33, 2.34, 2.48]}, "next_atom_beyond_those_A": 3.55, "Voronoi_volume_A3": 10.7}, "nearest_atom_to_that_site_now_A": 2.1, "host_atoms_well_off_their_sites": 1, "over_the_lowest_form_eV": {"r²SCAN": 1.31}}, {"form": "H", "emptiest_Co_site_before_it_was_emptied": {"height_A": 1.35, "neighbours_A": {"Si": [2.22, 2.22, 2.23, 2.31, 2.31, 2.33, 2.34, 2.48]}, "next_atom_beyond_those_A": 3.55, "Voronoi_volume_A3": 10.7}, "nearest_atom_to_that_site_now_A": 2.08, "host_atoms_well_off_their_sites": 1, "over_the_lowest_form_eV": {"r²SCAN": 1.73}}], "main_hops": [{"hop": 1, "between_forms": ["E", "B"], "atoms_that_move_A": [["Co", 2.45], ["Si", 0.81]], "Co_at_the_top": {"height_A": 1.83, "neighbours_A": {"Si": [2.22, 2.22, 2.25, 2.26]}, "next_atom_beyond_those_A": 2.57, "Voronoi_volume_A3": 11.5, "Bader_charge_e": -0.48}, "top_over_its_two_ends_eV": {"r²SCAN": [0.31, 1.06]}, "top_over_the_lowest_form_eV": {"r²SCAN": 1.08}}, {"hop": 2, "between_forms": ["E", "E"], "atoms_that_move_A": [["Si", 1.67]], "Si_at_the_top": {"height_A": 0.01, "neighbours_A": {"Si": [2.25], "Co": [2.25, 2.3]}, "next_atom_beyond_those_A": 2.61, "Voronoi_volume_A3": 14.5, "Bader_charge_e": 0.2}, "top_over_its_two_ends_eV": {"r²SCAN": [0.35, 0.35]}, "top_over_the_lowest_form_eV": {"r²SCAN": 1.11}}, {"hop": 3, "between_forms": ["A", "F"], "atoms_that_move_A": [["Co", 2.16]], "Co_at_the_top": {"height_A": 0.22, "neighbours_A": {"Si": [2.15, 2.2, 2.21, 2.25, 2.4]}, "next_atom_beyond_those_A": 2.69, "Voronoi_volume_A3": 13.5, "Bader_charge_e": -0.67}, "top_over_its_two_ends_eV": {"r²SCAN": [1.82, 0.55]}, "top_over_the_lowest_form_eV": {"r²SCAN": 1.82}}, {"hop": 4, "between_forms": ["F", "H"], "atoms_that_move_A": [["Co", 1.58]], "Co_at_the_top": {"height_A": 0.96, "neighbours_A": {"Si": [2.23, 2.31, 2.34, 2.53, 2.54, 2.62, 2.76, 2.76], "Co": [2.73, 2.75]}, "next_atom_beyond_those_A": 3.01, "Voronoi_volume_A3": 12.5, "Bader_charge_e": -0.1, "moment_muB": 1.13}, "top_over_its_two_ends_eV": {"r²SCAN": [0.58, 0.11]}, "top_over_the_lowest_form_eV": {"r²SCAN": 1.85}}, {"hop": 5, "between_forms": ["A", "G"], "atoms_that_move_A": [["Co", 2.15]], "Co_at_the_top": {"height_A": 0.01, "neighbours_A": {"Si": [2.14, 2.19, 2.26, 2.3, 2.36, 2.54]}, "next_atom_beyond_those_A": 2.88, "Voronoi_volume_A3": 12.6, "Bader_charge_e": -0.75}, "top_over_its_two_ends_eV": {"r²SCAN": [2.13, 0.82]}, "top_over_the_lowest_form_eV": {"r²SCAN": 2.13}}, {"hop": 6, "between_forms": ["H", "C"], "atoms_that_move_A": [["Co", 2.32]], "Co_at_the_top": {"height_A": 1.13, "neighbours_A": {"Si": [2.11, 2.17, 2.18, 2.23, 2.36]}, "next_atom_beyond_those_A": 2.67, "Voronoi_volume_A3": 12.7, "Bader_charge_e": -0.94}, "top_over_its_two_ends_eV": {"r²SCAN": [0.42, 1.85]}, "top_over_the_lowest_form_eV": {"r²SCAN": 2.16}}], "lowest_route_along_[1-10]": {"hops_in_a_repeat": 3, "repeat_A": {"[1-10]": 3.76, "[11-4]": 0.0}, "highest_hop": 2, "migration_barrier_eV": {"r²SCAN": 1.11, "PBEsol": 0.91, "RPBE": 0.96}}, "lowest_route_along_[11-4]": {"hops_in_a_repeat": 10, "repeat_A": {"[1-10]": 0.0, "[11-4]": 11.28}, "highest_hop": 6, "migration_barrier_eV": {"r²SCAN": 2.16, "PBEsol": 1.96, "RPBE": 1.83}}}], "result": {"in the perfect crystal": {"migration_barrier_eV": {"r²SCAN": 2.63, "PBEsol": 2.56, "RPBE": 2.32}}, "along [1-10]": {"migration_barrier_eV": {"r²SCAN": 1.11, "PBEsol": 0.91, "RPBE": 0.96}}, "along [11-4]": {"migration_barrier_eV": {"r²SCAN": 2.16, "PBEsol": 1.96, "RPBE": 1.83}}, "segregation_energy_eV_negative_if_bound": {"r²SCAN": -0.75, "PBEsol": -0.8, "RPBE": -0.76}, "easiest_top_over_the_lowest_state_in_the_perfect_crystal_eV": {"r²SCAN": 0.37, "PBEsol": 0.11, "RPBE": 0.2}, "easiest_direction_less_the_perfect_crystal_eV": {"r²SCAN": -1.52, "PBEsol": -1.65, "RPBE": -1.36}, "agreement": "The methods agree on the sign. In r²SCAN, PBEsol and RPBE the migration barrier is lower along the boundary. They span 0.29 eV, or 18% of the largest.", "with_the_segregation_energy_counted": {"about": "That difference plus the segregation energy is the change in the activation energy of the flux that this defect carries, while it's dilute and in equilibrium with the perfect crystal. A strongly bound one soon fills its sites, and then gains less. Another defect may carry more.", "easiest_direction_less_the_perfect_crystal_eV": {"r²SCAN": -2.26, "PBEsol": -2.45, "RPBE": -2.12}, "agreement": "The methods agree on the sign. In r²SCAN, PBEsol and RPBE that flux has a lower activation energy along the boundary. They span 0.33 eV, or 13% of the largest."}, "log10_rates": {"about": "The common logarithm of (kT/h) exp(−E/kT), per second, with that migration barrier as E. The prefactor is assumed, and entropies and correlation are left out, so it may be off by a few powers of ten. It's for a defect that is already there.", "at_100_C": {"easiest direction": {"r²SCAN": -2.1, "PBEsol": 0.6, "RPBE": -0.1, "spread": 2.7}, "perfect crystal": {"r²SCAN": -22.6, "PBEsol": -21.7, "RPBE": -18.4, "spread": 4.2}}, "at_400_C": {"easiest direction": {"r²SCAN": 4.8, "PBEsol": 6.3, "RPBE": 6.0, "spread": 1.5}, "perfect crystal": {"r²SCAN": -6.5, "PBEsol": -6.0, "RPBE": -4.2, "spread": 2.3}}}}, "structures": {"of": "the Co vacancy, at the boundary, relaxed in r²SCAN", "cell_A": [[11.276, 0.0, 0.0], [0.0, 11.276, 0.0], [0.0, 0.0, 24.9794]], "boundary_at_z_A": 12.49, "symbols": "Si Si Si Si Si Si Si Si Si Si Si Si Si Si Si Si Si Si Si Si Si Si Si Si Si Si Si Si Si Si Co Co Co Co Co Co Co Co Co Co Co Co Si Si Si Si Si Si Si Si Si Si Si Si Si Si Si Si Si Si Si Si Si Si Si Si Si Si Si Si Si Si Si Si Si Si Si Si Si Si Si Si Si Si Si Si Si Si Si Si Si Si Si Si Si Si Si Si Si Si Si Si Si Si Si Si Si Si Si Si Si Si Si Si Si Si Si Si Si Si Si Si Si Si Si Si Si Si Si Si Si Si Si Si Si Si Si Si Si Si Si Si Si Si Si Si Si Si Si Si Si Si Si Si Si Si Si Si Si Si Si Si Si Si Si Si Si Si Si Si Si Si Si Si Si Si Si Si Si Si Co Co Co Co Co Co Co Co Co Co Co Co Co Co Co Co Co Co Co Co Co Co Co Co Co Co Co Co Co Co Co Co Co Co Co Co Co Co Co Co Co Co Co Co Co Co Co Co Co Co Co Co Co Co Co Co Co Co Co Co Co Co Co Co Co Co Co Co Co Co Co", "lowest_form_A": [[0.94, 6.16, 0.24], [0.94, 3.66, 0.82], [2.82, 9.24, 1.07], [2.82, 6.86, 1.88], [0.94, 1.26, 1.99], [0.94, 6.9, 22.99], [2.82, 1.22, 23.1], [2.82, 3.6, 23.9], [0.94, 9.29, 24.16], [0.94, 0.52, 24.74], [4.7, 6.16, 0.24], [4.7, 3.66, 0.82], [6.58, 9.24, 1.07], [6.58, 6.86, 1.88], [4.7, 1.26, 1.99], [4.7, 6.9, 22.99], [6.58, 1.22, 23.1], [6.58, 3.6, 23.9], [4.7, 9.29, 24.16], [4.7, 0.52, 24.74], [8.46, 6.16, 0.24], [8.46, 3.66, 0.82], [10.34, 9.24, 1.07], [10.34, 6.86, 1.88], [8.46, 1.26, 1.99], [8.46, 6.9, 22.99], [10.34, 1.22, 23.1], [10.34, 3.6, 23.9], [8.46, 9.29, 24.16], [8.46, 0.52, 24.74], [2.82, 4.99, 0.6], [0.94, 8.1, 1.35], [0.94, 2.46, 23.63], [2.82, 10.62, 24.38], [6.58, 4.99, 0.6], [4.7, 8.1, 1.35], [4.7, 2.46, 23.63], [6.58, 10.62, 24.38], [10.34, 4.99, 0.6], [8.46, 8.1, 1.35], [8.46, 2.46, 23.63], [10.34, 10.62, 24.38], [0.94, 9.98, 2.72], [2.82, 4.39, 2.76], [2.82, 1.88, 3.58], [0.93, 7.51, 3.62], [2.81, 10.68, 4.41], [0.93, 5.01, 4.51], [0.93, 2.54, 5.36], [2.81, 8.16, 5.4], [0.94, 0.02, 6.25], [2.81, 5.67, 6.3], [0.92, 8.8, 7.11], [2.8, 3.12, 7.17], [2.83, 0.65, 7.99], [0.93, 6.28, 8.06], [2.82, 9.46, 8.93], [0.93, 3.8, 8.93], [0.92, 1.27, 9.76], [2.81, 7.03, 9.82], [2.8, 4.43, 10.47], [0.89, 10.08, 10.6], [1.01, 7.73, 11.46], [2.83, 2.02, 11.7], [2.08, 11.1, 12.36], [2.85, 5.08, 12.72], [2.86, 7.59, 13.34], [0.98, 1.92, 13.37], [0.97, 4.37, 14.35], [2.95, 9.95, 14.28], [2.85, 1.24, 15.19], [0.99, 6.87, 15.22], [1.0, 9.4, 16.02], [2.84, 3.74, 16.07], [0.98, 0.59, 16.87], [2.85, 6.26, 16.98], [2.85, 8.74, 17.83], [0.97, 3.12, 17.87], [2.84, 11.25, 18.71], [0.96, 5.63, 18.74], [2.83, 2.5, 19.58], [0.96, 8.15, 19.61], [0.95, 10.63, 20.46], [2.83, 5.02, 20.56], [0.95, 1.86, 21.36], [2.83, 7.5, 21.4], [2.82, 10.02, 22.23], [0.94, 4.34, 22.26], [4.7, 9.99, 2.71], [6.57, 4.39, 2.75], [6.57, 1.88, 3.58], [4.69, 7.5, 3.62], [6.57, 10.67, 4.41], [4.69, 5.0, 4.51], [4.69, 2.54, 5.36], [6.57, 8.16, 5.37], [4.69, 0.02, 6.22], [6.57, 5.62, 6.28], [4.7, 8.78, 7.09], [6.56, 3.11, 7.18], [6.57, 0.65, 8.01], [4.68, 6.28, 8.06], [6.59, 9.41, 8.86], [4.66, 3.77, 8.94], [4.66, 1.21, 9.84], [6.56, 6.92, 9.75], [6.54, 4.42, 10.5], [4.76, 10.0, 10.54], [4.66, 7.7, 11.46], [6.49, 1.86, 11.7], [6.51, 10.7, 12.27], [6.62, 5.07, 12.75], [6.61, 7.58, 13.29], [4.7, 1.93, 13.55], [4.71, 4.36, 14.34], [6.63, 10.0, 14.51], [6.61, 1.26, 15.23], [4.73, 6.86, 15.22], [4.74, 9.37, 16.08], [6.6, 3.74, 16.08], [4.73, 0.6, 16.92], [6.61, 6.24, 16.98], [6.6, 8.73, 17.84], [4.72, 3.11, 17.87], [6.61, 11.25, 18.71], [4.72, 5.62, 18.74], [6.6, 2.51, 19.6], [4.72, 8.14, 19.62], [4.71, 10.63, 20.48], [6.59, 5.01, 20.56], [4.71, 1.85, 21.36], [6.58, 7.5, 21.39], [6.58, 10.01, 22.23], [4.7, 4.34, 22.26], [8.46, 9.99, 2.72], [10.33, 4.39, 2.75], [10.34, 1.88, 3.58], [8.45, 7.5, 3.62], [10.33, 10.68, 4.42], [8.45, 5.0, 4.51], [8.45, 2.53, 5.36], [10.33, 8.16, 5.38], [8.45, 0.02, 6.22], [10.32, 5.64, 6.28], [8.45, 8.78, 7.1], [10.33, 3.12, 7.17], [10.32, 0.66, 7.99], [8.45, 6.26, 8.06], [10.31, 9.42, 8.86], [8.43, 3.74, 8.94], [8.42, 1.26, 9.78], [10.33, 6.96, 9.77], [10.34, 4.44, 10.48], [8.44, 10.02, 10.62], [8.48, 7.66, 11.42], [-1.0, 1.97, 11.68], [10.39, 10.76, 12.26], [10.39, 5.08, 12.73], [10.36, 7.58, 13.29], [8.48, 1.98, 13.59], [8.49, 4.35, 14.34], [10.37, 9.99, 14.47], [10.41, 1.25, 15.19], [8.5, 6.86, 15.21], [8.49, 9.37, 16.08], [10.38, 3.74, 16.07], [8.49, 0.6, 16.92], [10.36, 6.25, 16.98], [10.37, 8.73, 17.83], [8.5, 3.1, 17.87], [10.36, 11.26, 18.71], [8.48, 5.62, 18.73], [10.36, 2.5, 19.58], [8.48, 8.14, 19.62], [8.47, 10.63, 20.48], [10.35, 5.02, 20.56], [8.47, 1.85, 21.36], [10.34, 7.5, 21.39], [10.34, 10.02, 22.23], [8.46, 4.34, 22.25], [2.82, 0.0, 2.1], [0.94, 3.14, 3.11], [2.81, 6.28, 4.09], [0.93, 9.43, 4.89], [2.81, 1.27, 5.77], [0.93, 4.39, 6.74], [2.8, 7.56, 7.64], [0.93, 10.68, 8.47], [2.78, 2.48, 9.46], [0.95, 5.72, 10.36], [2.85, 9.11, 11.4], [0.98, 6.27, 13.07], [2.83, 3.13, 13.81], [1.01, 11.22, 14.46], [2.86, 8.14, 15.59], [0.97, 5.0, 16.54], [2.84, 1.84, 17.36], [0.97, 10.01, 18.23], [2.84, 6.88, 19.2], [0.96, 3.76, 20.09], [2.83, 0.62, 20.9], [0.95, 8.77, 21.86], [2.82, 5.64, 22.87], [6.58, 0.0, 2.11], [4.7, 3.14, 3.11], [6.57, 6.26, 4.08], [4.69, 9.42, 4.88], [6.57, 1.27, 5.78], [4.68, 4.38, 6.74], [6.57, 7.52, 7.58], [4.7, 10.66, 8.41], [6.51, 2.48, 9.46], [4.65, 5.7, 10.34], [6.58, 8.78, 11.11], [4.42, 0.36, 12.0], [4.73, 6.24, 13.07], [6.58, 3.1, 13.81], [4.76, 11.24, 14.67], [6.62, 8.1, 15.58], [4.72, 4.98, 16.54], [6.61, 1.86, 17.39], [4.73, 10.0, 18.27], [6.6, 6.87, 19.2], [4.71, 3.76, 20.09], [6.59, 0.62, 20.91], [4.71, 8.77, 21.87], [6.58, 5.63, 22.87], [10.34, 0.0, 2.1], [8.45, 3.14, 3.11], [10.33, 6.27, 4.08], [8.45, 9.43, 4.88], [10.33, 1.27, 5.77], [8.44, 4.36, 6.75], [10.33, 7.52, 7.59], [8.45, 10.67, 8.43], [10.35, 2.49, 9.46], [8.44, 5.65, 10.32], [10.36, 8.84, 11.13], [8.44, 0.59, 11.93], [8.5, 6.24, 13.07], [10.4, 3.1, 13.79], [8.51, 11.25, 14.66], [10.38, 8.12, 15.58], [8.49, 4.97, 16.52], [10.38, 1.84, 17.36], [8.49, 10.0, 18.26], [10.36, 6.88, 19.2], [8.48, 3.76, 20.08], [10.35, 0.62, 20.9], [8.46, 8.77, 21.87], [10.34, 5.64, 22.87]], "top_of_the_easiest_route_A": [[0.94, 6.16, 0.24], [0.94, 3.66, 0.82], [2.82, 9.24, 1.07], [2.82, 6.86, 1.88], [0.94, 1.26, 1.99], [0.94, 6.9, 22.99], [2.82, 1.22, 23.1], [2.82, 3.6, 23.9], [0.94, 9.29, 24.16], [0.94, 0.52, 24.74], [4.7, 6.16, 0.24], [4.7, 3.66, 0.82], [6.58, 9.24, 1.07], [6.58, 6.86, 1.88], [4.7, 1.26, 1.99], [4.7, 6.9, 22.99], [6.58, 1.22, 23.1], [6.58, 3.6, 23.9], [4.7, 9.29, 24.16], [4.7, 0.52, 24.74], [8.46, 6.16, 0.24], [8.46, 3.66, 0.82], [10.34, 9.24, 1.07], [10.34, 6.86, 1.88], [8.46, 1.26, 1.99], [8.46, 6.9, 22.99], [10.34, 1.22, 23.1], [10.34, 3.6, 23.9], [8.46, 9.29, 24.16], [8.46, 0.52, 24.74], [2.82, 4.99, 0.6], [0.94, 8.1, 1.35], [0.94, 2.46, 23.63], [2.82, 10.62, 24.38], [6.58, 4.99, 0.6], [4.7, 8.1, 1.35], [4.7, 2.46, 23.63], [6.58, 10.62, 24.38], [10.34, 4.99, 0.6], [8.46, 8.1, 1.35], [8.46, 2.46, 23.63], [10.34, 10.62, 24.38], [0.94, 9.99, 2.72], [2.82, 4.4, 2.76], [2.82, 1.89, 3.56], [0.94, 7.53, 3.63], [2.82, 10.7, 4.41], [0.94, 5.02, 4.51], [0.94, 2.56, 5.35], [2.82, 8.18, 5.38], [0.95, 0.04, 6.25], [2.82, 5.65, 6.27], [0.96, 8.84, 7.11], [2.83, 3.15, 7.16], [2.83, 0.72, 7.9], [0.94, 6.31, 8.04], [2.83, 9.38, 8.84], [0.93, 3.82, 8.94], [0.89, 1.35, 9.75], [2.83, 7.01, 9.78], [2.83, 4.49, 10.47], [0.9, 10.04, 10.65], [0.95, 7.7, 11.46], [2.83, 2.06, 11.69], [2.83, 10.85, 12.5], [2.83, 5.02, 12.74], [2.83, 7.55, 13.29], [0.93, 1.87, 13.36], [0.96, 4.31, 14.34], [2.83, 9.87, 14.52], [2.83, 1.18, 15.16], [0.94, 6.82, 15.22], [0.92, 9.33, 16.04], [2.83, 3.69, 16.05], [0.95, 0.55, 16.86], [2.83, 6.2, 16.99], [2.83, 8.69, 17.83], [0.96, 3.08, 17.87], [2.82, 11.22, 18.71], [0.95, 5.6, 18.73], [2.82, 2.47, 19.56], [0.95, 8.13, 19.61], [0.94, 10.61, 20.46], [2.82, 5.0, 20.57], [0.94, 1.84, 21.37], [2.82, 7.49, 21.39], [2.82, 10.01, 22.23], [0.94, 4.34, 22.25], [4.7, 9.99, 2.72], [6.58, 4.4, 2.76], [6.58, 1.89, 3.58], [4.7, 7.53, 3.63], [6.58, 10.7, 4.41], [4.7, 5.02, 4.51], [4.7, 2.56, 5.35], [6.58, 8.18, 5.38], [4.7, 0.04, 6.25], [6.58, 5.68, 6.3], [4.7, 8.84, 7.11], [6.59, 3.14, 7.19], [6.59, 0.68, 8.0], [4.71, 6.31, 8.04], [6.58, 9.47, 8.91], [4.72, 3.82, 8.94], [4.77, 1.35, 9.75], [6.59, 7.04, 9.8], [6.6, 4.5, 10.48], [4.76, 10.04, 10.64], [4.71, 7.7, 11.46], [6.69, 1.93, 11.73], [6.06, 10.98, 12.38], [6.57, 5.01, 12.75], [6.6, 7.53, 13.32], [4.73, 1.87, 13.36], [4.7, 4.31, 14.34], [6.67, 9.93, 14.4], [6.55, 1.19, 15.22], [4.72, 6.81, 15.22], [4.74, 9.33, 16.04], [6.58, 3.7, 16.08], [4.7, 0.55, 16.86], [6.59, 6.2, 16.98], [6.59, 8.7, 17.84], [4.69, 3.08, 17.87], [6.58, 11.22, 18.72], [4.7, 5.6, 18.73], [6.57, 2.48, 19.59], [4.7, 8.13, 19.61], [4.7, 10.62, 20.46], [6.58, 4.99, 20.56], [4.69, 1.84, 21.37], [6.58, 7.49, 21.39], [6.58, 10.0, 22.24], [4.7, 4.34, 22.25], [8.46, 9.99, 2.71], [10.33, 4.4, 2.76], [10.34, 1.89, 3.58], [8.46, 7.52, 3.62], [10.34, 10.7, 4.41], [8.46, 5.02, 4.51], [8.46, 2.55, 5.37], [10.34, 8.18, 5.38], [8.46, 0.04, 6.21], [10.34, 5.68, 6.3], [8.46, 8.82, 7.08], [10.33, 3.14, 7.19], [10.34, 0.68, 8.0], [8.46, 6.33, 8.03], [10.36, 9.47, 8.91], [8.47, 3.8, 8.94], [8.47, 1.22, 9.88], [10.34, 7.04, 9.8], [10.34, 4.5, 10.48], [8.47, 10.04, 10.5], [8.47, 7.66, 11.47], [10.24, 1.93, 11.73], [10.88, 10.98, 12.38], [10.36, 5.01, 12.75], [10.34, 7.53, 13.32], [8.47, 1.89, 13.64], [8.47, 4.3, 14.34], [10.26, 9.93, 14.39], [10.38, 1.19, 15.22], [8.47, 6.81, 15.21], [8.47, 9.32, 16.12], [10.35, 3.7, 16.08], [8.47, 0.57, 16.97], [10.34, 6.2, 16.98], [10.34, 8.7, 17.84], [8.46, 3.06, 17.86], [10.34, 11.22, 18.72], [8.46, 5.6, 18.73], [10.35, 2.48, 19.59], [8.46, 8.11, 19.64], [8.46, 10.62, 20.5], [10.34, 4.99, 20.56], [8.46, 1.84, 21.37], [10.34, 7.49, 21.39], [10.34, 10.0, 22.24], [8.46, 4.33, 22.25], [2.82, 0.01, 2.09], [0.94, 3.15, 3.1], [2.82, 6.29, 4.08], [0.94, 9.46, 4.9], [2.82, 1.3, 5.74], [0.94, 4.39, 6.75], [2.83, 7.54, 7.58], [1.0, 10.73, 8.52], [2.83, 2.49, 9.47], [0.95, 5.75, 10.28], [2.83, 8.97, 11.17], [0.96, 6.22, 13.06], [2.83, 3.03, 13.79], [0.97, 11.15, 14.39], [2.83, 8.04, 15.62], [0.96, 4.94, 16.53], [2.83, 1.79, 17.33], [0.95, 9.98, 18.22], [2.82, 6.85, 19.21], [0.95, 3.74, 20.09], [2.82, 0.61, 20.9], [0.94, 8.76, 21.86], [2.82, 5.64, 22.87], [6.58, 0.01, 2.1], [4.7, 3.15, 3.1], [6.58, 6.29, 4.08], [4.7, 9.46, 4.9], [6.58, 1.29, 5.79], [4.71, 4.39, 6.75], [6.58, 7.6, 7.62], [4.65, 10.73, 8.52], [6.61, 2.5, 9.51], [4.71, 5.75, 10.28], [6.64, 8.96, 11.32], [2.83, 0.11, 10.3], [4.7, 6.22, 13.06], [6.57, 3.05, 13.83], [4.69, 11.15, 14.4], [6.6, 8.08, 15.58], [4.7, 4.94, 16.53], [6.56, 1.81, 17.38], [4.7, 9.98, 18.22], [6.58, 6.85, 19.2], [4.69, 3.74, 20.09], [6.57, 0.61, 20.91], [4.7, 8.76, 21.86], [6.58, 5.63, 22.86], [10.34, 0.01, 2.1], [8.46, 3.14, 3.11], [10.34, 6.29, 4.08], [8.46, 9.45, 4.88], [10.35, 1.29, 5.79], [8.46, 4.4, 6.75], [10.35, 7.6, 7.62], [8.47, 10.69, 8.4], [10.32, 2.5, 9.51], [8.47, 5.75, 10.26], [10.3, 8.96, 11.32], [8.47, 0.3, 12.09], [8.47, 6.18, 13.06], [10.36, 3.05, 13.83], [8.47, 11.21, 14.79], [10.34, 8.08, 15.58], [8.47, 4.94, 16.53], [10.37, 1.81, 17.38], [8.46, 9.96, 18.3], [10.34, 6.85, 19.2], [8.46, 3.74, 20.08], [10.34, 0.61, 20.91], [8.46, 8.76, 21.87], [10.34, 5.63, 22.86]]}, "run_times": ["search for forms and paths on the learned potential PET-OMAT (251 atoms): 12,718 s on 16 vCPUs (AMD EPYC).", "r²SCAN relaxations of forms, paths and saddles in the DFT code, 20 runs (251 atoms): 230 to 2,396 s each on 16 vCPUs (AMD EPYC, Intel Xeon).", "search for forms and paths on the learned potential PET-OMAT, 11 runs (95 to 251 atoms): 4 to 1,576 s each on 8 vCPUs (AMD EPYC, Intel Xeon).", "r²SCAN single point, with a search for lower electronic states, in the DFT code, 15 runs (95 to 252 atoms): 33 to 96 s each on one H200.", "r²SCAN single point, with a search for lower electronic states, in the DFT code (251 atoms): 75 s on one H100.", "PBEsol stresses of the perfect crystal, for its lattice, in the DFT code (3 atoms): 6 s on 16 vCPUs (AMD EPYC).", "PBEsol single point, with a search for lower electronic states, in the DFT code, 7 runs (251 to 252 atoms): 28 to 40 s each on one H200.", "RPBE stresses of the perfect crystal, for its lattice, in the DFT code (3 atoms): 6 s on 16 vCPUs (AMD EPYC).", "RPBE single point, with a search for lower electronic states, in the DFT code, 5 runs (251 atoms): 29 to 38 s each on one H200.", "RPBE single point, with a search for lower electronic states, in the DFT code, 2 runs (251 to 252 atoms): 33 to 34 s each on one H100.", "r²SCAN relaxations of forms, paths and saddles in the DFT code, 8 runs (95 atoms): 52 to 483 s each on 8 vCPUs (AMD EPYC).", "r²SCAN single point, with a search for lower electronic states, in the DFT code, 8 runs (95 to 96 atoms): 340 to 666 s each on 8 vCPUs (AMD EPYC).", "r²SCAN single point, with a search for lower electronic states, in the DFT code, in which at least one calculation stopped for want of memory (95 atoms): 644 s on 8 vCPUs (AMD EPYC).", "PBEsol single point, with a search for lower electronic states, in the DFT code, 3 runs (95 to 96 atoms): 149 to 234 s each on 8 vCPUs (AMD EPYC).", "RPBE single point, with a search for lower electronic states, in the DFT code, 3 runs (95 to 96 atoms): 137 to 205 s each on 8 vCPUs (AMD EPYC)."]}